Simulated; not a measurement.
{"title": "Ordered monolayers of R–NH₂ (R = 1H,1H,2H,2H-perfluorodecyl) on bare Ni(111)", "method": "Plane-wave PAW DFT in VASP 6.6.1, at 0 K with no vibrations. rev-vdW-DF2 relaxed the structures, and r²SCAN+rVV10, optB88-vdW and BEEF-vdW are single points on those. The three vdW-DFs use VASP's recommended PAW datasets at 500 eV, and r²SCAN+rVV10 harder ones at 600 eV. The single points have real-space projectors, a dipole correction and on a metal a finer mesh of k-points than the relaxations. Smearing is Gaussian, of 0.15 eV on a metal and otherwise 0.03, and energies are extrapolated to none. At each density, rigid molecules with extended chains were packed from random starts, the learned potential PET-MAD-S with D3 relaxed and varied the best of those, and DFT relaxed the lowest few. The free molecule is the lowest of up to four conformers, with its chain extended. The face is a ferromagnet, with collinear spins.", "known_errors": "This kind of calculation missed our marks against measured monolayers, each of which was compared at its measured density, or else at the one with the lowest energy per molecule. For 33 layers the change of work function was off by 0.5 to 0.6 eV (69 to 87%, by the functional), mostly too negative, which is about as poor as guessing one value. Only 8 of those were measured from a clean face, and there rev-vdW-DF2 was off by 0.4 eV (56%). The tilts of 22 were off by 23° (109%), mostly too large. The thicknesses of 13 were off by 18%, and the densities of 18 by 19%, both mostly too small. The energies are unchecked. A second, harder search of 55 random layers found a packing over 0.1 eV lower for 3 of them, by up to 0.3 eV (16%). It moved their changes of work function, which depend strongly on the packing, by about 0.14 eV (12%) on average, and by up to 1.6 eV. Finer k-points moved 16 layers' energies by at most 0.02 eV (0.3% on average). The layer is a perfect crystal with at most three molecules in its cell, on a flat face. So small a cell can space the heads unevenly, which overstates a layer's crowding. A real layer has disordered chains, domains and pinholes, and may rebuild the face, as thiolates do on Cu, Ag and Au by binding adatoms. The search started from the stated form of the head, with acidic protons free to move, so another form may be lower. No barrier to forming the layer, or to its falling apart, was calculated. The energies leave out the entropy that a gas loses on binding, and any solvent, so they don't by themselves say which density forms. ", "face": {"name": "bare Ni(111)", "made": "The slab was cut from the bulk crystal, with 4 atomic layers. The lowest 2 are held at the bulk's places. It keeps the lattice constants of r²SCAN+rVV10, and was relaxed again in each layer's own cell."}, "molecule": {"formula": "C₁₀H₆F₁₇N", "smiles": "NCCC(F)(F)C(F)(F)C(F)(F)C(F)(F)C(F)(F)C(F)(F)C(F)(F)C(F)(F)F", "R": "1H,1H,2H,2H-perfluorodecyl"}, "equation": "R–NH₂ → RNH₂*", "notation": "* marks what is on the face, and a negative energy is downhill from the clean face and the gas. A tilt is from the face's normal, and the thickness runs from the clean face's highest atom to each molecule's highest, both other than H, and is averaged over the cell's molecules. The change of work function is that of the vacuum level over the face, against that under the slab. The change of moment is the whole cell's spin less the clean slab's, and is uncertain by about 0.2 μB, a third of a thiolate's.", "layers": [{"molecules_per_nm²": 3.21, "area_per_molecule_Å²": 31.2, "molecules_in_the_cell": 1, "k_points": "7×9, and 5×6 in r²SCAN+rVV10", "energy_of_the_equation_per_molecule_eV": {"rev-vdW-DF2": -1.66, "r²SCAN+rVV10": -2.02, "optB88-vdW": -2.22, "BEEF-vdW": -1.38}, "energy_per_area_in_rev-vdW-DF2_eV_per_nm²": -5.3, "change_of_work_function_eV": {"rev-vdW-DF2": -1.42, "r²SCAN+rVV10": -1.32, "optB88-vdW": -1.4, "BEEF-vdW": -1.32}, "change_of_moment_per_molecule_μB": {"rev-vdW-DF2": -0.2, "r²SCAN+rVV10": -0.3, "optB88-vdW": -0.2, "BEEF-vdW": -0.2}, "work_function_of_the_clean_slab_eV": {"rev-vdW-DF2": 5.38, "r²SCAN+rVV10": 5.02, "optB88-vdW": 5.38, "BEEF-vdW": 5.28}, "tilt_of_each_tail_degrees": [44], "thickness_Å": 12.2, "gauche_bonds_within_the_cell's_tails": 0, "each_molecule's_bonds_to_the_face_Å": ["N–Ni 2.03"], "packings_relaxed_with_the_potential": 80, "DFT's_other_packings_above_it_eV_per_molecule": [0.04, 0.04]}, {"molecules_per_nm²": 2.75, "area_per_molecule_Å²": 36.4, "molecules_in_the_cell": 1, "k_points": "7×7, and 5×5 in r²SCAN+rVV10", "energy_of_the_equation_per_molecule_eV": {"rev-vdW-DF2": -1.72, "r²SCAN+rVV10": -1.94, "optB88-vdW": -2.19, "BEEF-vdW": -1.5}, "energy_per_area_in_rev-vdW-DF2_eV_per_nm²": -4.7, "change_of_work_function_eV": {"rev-vdW-DF2": -1.2, "r²SCAN+rVV10": -1.1, "optB88-vdW": -1.17, "BEEF-vdW": -1.09}, "change_of_moment_per_molecule_μB": {"rev-vdW-DF2": -0.3, "r²SCAN+rVV10": -0.2, "optB88-vdW": -0.4, "BEEF-vdW": -0.2}, "work_function_of_the_clean_slab_eV": {"rev-vdW-DF2": 5.36, "r²SCAN+rVV10": 5.01, "optB88-vdW": 5.38, "BEEF-vdW": 5.28}, "tilt_of_each_tail_degrees": [47], "thickness_Å": 11.8, "gauche_bonds_within_the_cell's_tails": 0, "each_molecule's_bonds_to_the_face_Å": ["N–Ni 2.02"], "packings_relaxed_with_the_potential": 61, "DFT's_other_packings_above_it_eV_per_molecule": [0.01, 0.07]}, {"molecules_per_nm²": 2.4, "area_per_molecule_Å²": 41.6, "molecules_in_the_cell": 1, "k_points": "7×7, and 5×5 in r²SCAN+rVV10", "energy_of_the_equation_per_molecule_eV": {"rev-vdW-DF2": -1.81, "r²SCAN+rVV10": -2.04, "optB88-vdW": -2.28, "BEEF-vdW": -1.57}, "energy_per_area_in_rev-vdW-DF2_eV_per_nm²": -4.3, "change_of_work_function_eV": {"rev-vdW-DF2": -1.15, "r²SCAN+rVV10": -1.09, "optB88-vdW": -1.15, "BEEF-vdW": -1.05}, "change_of_moment_per_molecule_μB": {"rev-vdW-DF2": -0.2, "r²SCAN+rVV10": -0.3, "optB88-vdW": -0.2, "BEEF-vdW": -0.2}, "work_function_of_the_clean_slab_eV": {"rev-vdW-DF2": 5.37, "r²SCAN+rVV10": 5.01, "optB88-vdW": 5.39, "BEEF-vdW": 5.27}, "tilt_of_each_tail_degrees": [56], "thickness_Å": 10.4, "gauche_bonds_within_the_cell's_tails": 0, "each_molecule's_bonds_to_the_face_Å": ["N–Ni 2.02"], "packings_relaxed_with_the_potential": 78, "DFT's_other_packings_above_it_eV_per_molecule": [0.15, 0.18]}], "between_the_densities": {"molecules_per_nm²_with_the_lowest_energy_per_molecule": {"rev-vdW-DF2": 2.4, "r²SCAN+rVV10": 2.4, "optB88-vdW": 2.4, "BEEF-vdW": 2.4}, "one_density_is_within_0.05_eV_of_the_lowest_in_every_method": true, "energy_of_each_added_molecule_eV": {"from 2.40 to 2.75 per nm²": {"rev-vdW-DF2": -1.1, "r²SCAN+rVV10": -1.2, "optB88-vdW": -1.5, "BEEF-vdW": -1.0}, "from 2.75 to 3.21 per nm²": {"rev-vdW-DF2": -1.3, "r²SCAN+rVV10": -2.5, "optB88-vdW": -2.4, "BEEF-vdW": -0.7}}, "note": "An added molecule's energy is a small difference between two layers, which magnifies their errors several times."}, "structure_of_one_layer": {"molecules_per_nm²": 3.21, "cell_Å": [[-1.225, 6.366, 0.0], [-4.901, 0.0, 0.0], [0.0, 0.0, 42.0]], "atoms_Å": ["Ni -4.90 1.41 1.00 held", "Ni -3.68 0.71 3.00 held", "Ni -3.68 6.36 5.01", "Ni -2.45 5.66 7.01", "Ni -1.23 3.54 1.00 held", "Ni -4.90 2.83 3.00 held", "Ni -3.68 2.14 5.05", "Ni -2.45 1.39 7.01", "Ni -2.45 5.66 1.00 held", "Ni -1.23 4.95 3.00 held", "Ni -4.89 4.23 5.04", "Ni -3.68 3.52 7.22", "Ni -2.45 1.41 1.00 held", "Ni -1.23 0.71 3.00 held", "Ni -6.13 6.36 5.01", "Ni -4.91 5.67 7.01", "Ni -3.68 3.54 1.00 held", "Ni -2.45 2.83 3.00 held", "Ni -1.22 2.12 5.01", "Ni -4.91 1.39 7.02", "Ni -4.90 5.66 1.00 held", "Ni -3.68 4.95 3.00 held", "Ni -2.46 4.23 5.04", "Ni -1.23 3.52 6.99", "N -3.69 3.70 9.24", "C -2.87 2.79 10.08", "C -3.72 1.65 10.65", "C -2.88 0.80 11.58", "F -2.23 1.62 12.48", "F -1.90 0.12 10.88", "C -3.68 -0.25 12.42", "F -4.70 0.42 13.04", "F -4.22 -1.16 11.53", "C -2.87 -1.03 13.51", "F -1.87 -1.71 12.87", "F -2.33 -0.12 14.37", "C -3.70 -2.06 14.36", "F -4.72 -1.39 14.96", "F -4.20 -3.00 13.51", "C -2.87 -2.79 15.48", "F -2.35 -1.85 16.32", "F -1.86 -3.47 14.88", "C -3.69 -3.81 16.36", "F -4.23 -4.75 15.53", "F -4.69 -3.13 16.99", "C -2.85 -4.55 17.45", "F -1.85 -5.26 16.84", "F -2.31 -3.64 18.30", "C -3.64 -5.58 18.33", "F -4.17 -6.56 17.57", "F -2.77 -6.14 19.20", "F -4.62 -4.98 19.03", "H -3.35 4.66 9.35", "H -4.67 3.71 9.55", "H -2.42 3.36 10.91", "H -2.06 2.37 9.45", "H -4.58 2.05 11.22", "H -4.12 1.01 9.83"]}, "run_times": ["rev-vdW-DF2 relaxation of a molecule in VASP, with the learned potential PET-MAD-S choosing the steps, 2 runs (34 atoms): 573 to 950 s each on 32 vCPUs (AMD EPYC, Intel Xeon).", "single points of a molecule in VASP, in rev-vdW-DF2, optB88-vdW, BEEF-vdW (34 atoms): 1,063 s on 32 vCPUs (AMD EPYC).", "single points of a molecule in VASP, in r²SCAN+rVV10 (34 atoms): 461 s on 32 vCPUs (AMD EPYC).", "search over packings with the learned potential PET-MAD-S and D3, 3 runs (58 to 66 atoms): 343 to 529 s each on 16 vCPUs (AMD EPYC).", "rev-vdW-DF2 relaxation in VASP, with the learned potential PET-MAD-S choosing the steps, 11 runs (58 to 66 atoms): 9,232 to 21,101 s each on 32 vCPUs (AMD EPYC, Intel Xeon).", "rev-vdW-DF2 relaxation in VASP, with the learned potential PET-MAD-S choosing the steps, 8 runs (24 to 32 atoms): 1,903 to 5,106 s each on 16 vCPUs (AMD EPYC).", "single points in VASP, in rev-vdW-DF2, optB88-vdW, BEEF-vdW, with spin, 10 runs (24 to 66 atoms): 3,280 to 14,572 s each on 32 vCPUs (AMD EPYC, Intel Xeon).", "single points in VASP, in r²SCAN+rVV10, with spin, 6 runs (24 to 66 atoms): 6,404 to 31,976 s each on 32 vCPUs (AMD EPYC)."]}